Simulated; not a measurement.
{"material": "F-43m SiC(100) on Fm-3m NiO(100)", "family": "junctions of semiconductors and insulators", "design": {"substrate": "NiO", "film": "SiC", "fit": 1}, "method": "One abrupt interface between two stoichiometric slabs in vacuum, at 0 K, with the film strained to the substrate. Indices are on the axes of each space group's standard setting. Each crystal was relaxed beforehand in r²SCAN+rVV10 in VASP. The learned potential PET-MAD ranked its faces and endings, and with D3 chose the arrangement, and but for magnetic metals and some other magnets set the film's thinning and inner displacements and each slab's far face, which DFT holds as they are. r²SCAN+rVV10 in our DFT code (PAW, 480 eV, dipole correction) relaxed up to 6 Å on each side of the interface, and the same atoms of each slab alone, for up to three pairs of endings. The values are those of the pair with the highest work of separation less the cost of its two cuts, which is the potential's less what the bare slabs gain in DFT. Band edges are those of the unstrained bulk crystals in HSE06, plus any spin–orbit shift from r²SCAN in VASP, lined up by the atoms' potentials in each slab's middle, and followed to the interface along any field there.", "check_against_measurements": {"summary": "The valence offsets were compared with published measurements on 103 pairs, whatever face was measured, and the conduction offsets on 40, many of them derived from measured gaps. They were 0.91 and 0.93 eV off (root mean square). Half of the valence offsets were within 0.38 eV, but 19 missed by over 1 eV, and the worst by 3.9 eV. Sorted afterwards, those with a face that is said to be made neutral by a partly filled plane, or with a warning of a field, did no better than predicting no change, and those with a gap of over 6 eV were about 1.2 eV off. The work and the dipole are unchecked. About a fifth of the library was added after this comparison: most of its magnets, ordered alloys and semimetals, every crystal of over 24 atoms, and those with Pr, Nd or a noble gas.", "properties": {"valence offset": {"bar": "missed, with a mean error in a change of 0.92 eV, against a bar of 0.35 and 1.76 for predicting no change", "least_change_taken_as_resolved": "0.95 eV"}, "conduction offset": {"bar": "missed, with a mean error in a change of 0.70 eV, against a bar of 0.35 and 1.42 for predicting no change", "least_change_taken_as_resolved": "0.95 eV"}}}, "known_limit": "Our DFT code often warns that a k-mesh, which is shifted off Γ, lacks the crystal's symmetry. For 107 bulk crystals with that warning, the HSE06 gaps were within 0.1 eV of VASP's. Its effect on the slabs is untested.", "warnings": ["HSE06 can miss a magnet's gap by over 1 eV. It makes those of iron(III)'s and chromium(III)'s oxides too wide, and those of manganese(II)'s compounds too narrow.", "Nothing tests how far the two crystals would react in time, or whether this interface could be grown. Other faces, endings or oxygen contents can give very different values."], "caution": "Some of these results are doubtful; see the notes after them.", "substrate": {"formula": "NiO", "space_group": "Fm-3m", "lattice_lengths_A": [4.149, 4.149, 4.149], "face": "(100)", "cells_in_the_ending": 1, "outer_planes_before_relaxing": "Ni₂O₂, Ni₂O₂ at 2.1 Å", "on_the_relaxed_bare_face": "each element's outermost atom lies at a depth of 0.0 Å for O and 0.0 Å for Ni", "space_group_note": "The group is that without the spins. The cell was relaxed in a magnetic order of lower symmetry.", "hse06_gap_eV": 4.63, "r2scan_rvv10_gap_without_spin_orbit_coupling_eV": 2.4, "spin_orbit_coupling_included": false, "bare_ionisation_energy_eV": 6.06, "bare_electron_affinity_eV": 1.43}, "film": {"formula": "SiC", "space_group": "F-43m", "lattice_lengths_A": [4.35, 4.35, 4.35], "face": "(100)", "cells_in_the_ending": 2, "outer_planes_before_relaxing": "Si, C₂ at 1.1 Å, Si₂ at 2.2 Å", "on_the_relaxed_bare_face": "each element's outermost atom lies at a depth of 0.0 Å for Si and 1.7 Å for C", "note": "The lattice lengths are the unstrained crystal's, and the bare levels the strained film's.", "hse06_gap_eV": 2.22, "r2scan_rvv10_gap_without_spin_orbit_coupling_eV": 1.68, "spin_orbit_coupling_included": false, "bare_ionisation_energy_eV": 6.15, "bare_electron_affinity_eV": 3.93}, "fit": "4 cells of SiC(100) on 2 of NiO(100), with [01-1] along [01-1], in 34.4 Å² and 144 atoms; the film is strained by −4.5% and −4.7% in the plane and +3.2% along its normal", "values": {"valence_offset_eV": 1.24, "conduction_offset_eV": -1.17, "work_of_separation_J_per_m2": 2.89, "shortest_distance_across_A": 1.7, "interface_dipole_eV": 1.33, "alignment": "straddling (type I), with the lower conduction edge in SiC and the higher valence edge in SiC"}, "standard_errors": {}, "definitions": {"valence_offset_eV": "The film's valence edge less the substrate's.", "conduction_offset_eV": "The film's conduction edge less the substrate's.", "work_of_separation_J_per_m2": "The energy to part the interface into two relaxed slabs, with the film still strained.", "shortest_distance_across_A": "The shortest distance between an atom of the substrate and one of the film.", "interface_dipole_eV": "How far joining raises the film's levels against the substrate's, from where a common vacuum level puts them."}, "search": ["the learned potential PET-MAD, with D3's dispersion, relaxed 32 placings of 2 pairs of endings, and has a work of separation of 2.37 J/m² for this one", "NiO ends, before relaxing and in one cell of its face, in Ni₂O₂, Ni₂O₂ at 2.1 Å", "SiC(100) is made neutral by a partly filled outer plane, and ends, before relaxing and in 2 cells of its face, in Si, C₂ at 1.1 Å, Si₂ at 2.2 Å", "the potential has no spin, and was given Mg in place of Ni"], "other_endings": [], "bonding": "shortest distance across 1.70 Å (Si–O, the film's atom first); contacts within 1.17 times their covalent radii and 0.7 Å of both atoms' shortest: Si–O 5.8 per nm² at 1.70 Å, C–Ni 11.6 per nm² at 2.21 Å", "magnetism": ["bulk NiO is antiferromagnetic, with 1.6 µB on Ni, which came lowest from 3 collinear starts in VASP's r²SCAN before it was relaxed, by 170 meV for each magnetic atom; longer and non-collinear orders weren't tried, and the real crystal's may differ", "in our DFT code's spheres, which differ from VASP's, its magnetic atoms nearest the interface have 1.5 µB on Ni, against 1.6 µB on Ni at the bare face; inside the slab they have 1.6 µB on Ni", "NiO's cells are counted as magnetic ones, and its slab's moments needn't cancel", "with spins started as in the bulk, the joined cell has 0.0 µB, and its parts 0.0"], "moments_of_the_structures_atoms_bohr_magnetons": [1.56, 0.06, -1.56, -0.06, 1.58, -0.03, -1.58, 0.03, 1.57, 0.0, -1.57, -0.0, 1.57, 0.0, -1.57, -0.0, 1.57, 0.0, -1.57, -0.0, 1.57, 0.0, -1.57, -0.0, 1.57, -0.01, -1.57, 0.01, 1.56, -0.0, -1.56, 0.0, 1.52, -0.06, -1.52, 0.06, 1.56, 0.06, -1.56, -0.06, 1.58, -0.03, -1.58, 0.03, 1.57, 0.0, -1.57, -0.0, 1.57, 0.0, -1.57, -0.0, 1.57, 0.0, -1.57, -0.0, 1.57, 0.0, -1.57, -0.0, 1.57, 0.01, -1.57, -0.01, 1.58, -0.0, -1.58, 0.0, 1.52, -0.02, -1.52, 0.02, -0.0, -0.0, 0.0, 0.0, -0.0, -0.0, 0.0, -0.0, 0.0, 0.0, -0.0, -0.0, 0.0, 0.0, 0.0, -0.0, 0.0, -0.0, 0.0, 0.0, -0.0, -0.0, -0.0, -0.0, 0.0, 0.0, -0.0, -0.0, 0.0, 0.0, 0.0, -0.01, 0.0, -0.02, 0.02, -0.0, -0.0, 0.0, -0.0, -0.0, 0.0, 0.0, 0.0, 0.0, -0.0, -0.0, 0.0, 0.0, -0.0, -0.0, 0.0, -0.0, 0.0, 0.0, -0.0, -0.0, 0.0, 0.0, 0.0, -0.0, 0.0, -0.0, 0.0, 0.0, -0.0, -0.0, -0.0, -0.0, 0.01, 0.02, -0.02, 0.0], "structure": {"cell_A": [[0.0, 5.862, 0.0], [-5.873, 0.0, 0.0], [0.0, 0.0, 51.84]], "symbols": "Ni O Ni O Ni O Ni O Ni O Ni O Ni O Ni O Ni O Ni O Ni O Ni O Ni O Ni O Ni O Ni O Ni O Ni O Ni O Ni O Ni O Ni O Ni O Ni O Ni O Ni O Ni O Ni O Ni O Ni O Ni O Ni O Ni O Ni O Ni O Ni O Si C C Si Si C C Si Si C C Si Si C C Si Si C C Si Si C C Si Si C C Si Si C C Si Si C C Si Si C C Si Si C C Si Si C C Si Si C C Si Si C C Si Si C C Si Si C C Si Si C C Si Si C C Si", "substrate_atoms": 72, "positions_from_the_learned_potential_A": [[-2.94, 5.84, 6.61], [-1.47, 1.44, 6.6], [-2.94, 2.91, 6.61], [-1.47, 4.37, 6.6], [-1.47, 1.44, 8.71], [-2.94, 2.91, 8.73], [-1.47, 4.37, 8.71], [-2.94, 5.84, 8.73], [-2.94, 2.91, 10.81], [-1.47, 4.37, 10.83], [-2.94, 5.84, 10.81], [-1.47, 1.44, 10.83], [-1.47, 4.37, 12.92], [-2.94, 5.84, 12.92], [-1.47, 1.44, 12.92], [-2.94, 2.91, 12.92], [-2.94, 5.84, 15.0], [-1.47, 1.45, 15.0], [-2.94, 2.91, 15.0], [-1.47, 4.38, 15.0], [-1.47, 1.45, 17.07], [-2.94, 2.92, 17.07], [-1.47, 4.38, 17.07], [-2.94, 5.85, 17.07], [-2.94, 2.92, 19.17], [-1.47, 4.38, 19.18], [-2.94, 5.85, 19.17], [-1.47, 1.45, 19.18], [-1.47, 4.38, 21.26], [-2.96, 5.85, 21.29], [-1.47, 1.45, 21.26], [-2.96, 2.91, 21.29], [-2.81, 5.85, 23.44], [-1.46, 1.45, 23.26], [-2.81, 2.92, 23.44], [-1.46, 4.38, 23.26], [-0.0, 5.84, 6.61], [-4.41, 1.44, 6.6], [-0.0, 2.91, 6.61], [-4.41, 4.37, 6.6], [-4.41, 1.44, 8.71], [-0.0, 2.91, 8.73], [-4.41, 4.37, 8.71], [-0.0, 5.84, 8.73], [-0.0, 2.91, 10.81], [-4.41, 4.37, 10.83], [-0.0, 5.84, 10.81], [-4.41, 1.44, 10.83], [-4.4, 4.37, 12.92], [-5.87, 5.84, 12.92], [-4.4, 1.44, 12.92], [-5.87, 2.91, 12.92], [-5.87, 5.84, 15.0], [-4.4, 1.45, 15.0], [-5.87, 2.91, 15.0], [-4.4, 4.38, 15.0], [-4.4, 1.45, 17.07], [-5.87, 2.92, 17.07], [-4.4, 4.38, 17.07], [-5.87, 5.85, 17.07], [-5.87, 2.92, 19.17], [-4.4, 4.38, 19.17], [-5.87, 5.85, 19.17], [-4.4, 1.45, 19.17], [-4.4, 4.38, 21.27], [-5.84, 5.85, 21.29], [-4.4, 1.45, 21.27], [-5.84, 2.92, 21.29], [-0.12, 5.85, 23.45], [-4.4, 1.45, 23.46], [-0.12, 2.91, 23.45], [-4.4, 4.38, 23.46], [-4.4, 2.92, 45.24], [-5.23, 2.91, 43.58], [-0.63, 5.84, 43.58], [-5.87, 4.38, 42.59], [-5.87, 1.45, 42.59], [-4.4, 1.38, 41.45], [-1.46, 1.52, 41.45], [-4.4, 2.91, 40.36], [-1.47, 2.91, 40.28], [-5.85, 2.91, 39.2], [-0.01, 5.84, 39.2], [-5.87, 4.38, 38.08], [-5.87, 1.45, 38.08], [-4.4, 1.45, 36.96], [-1.46, 1.45, 36.96], [-4.4, 2.91, 35.84], [-1.47, 2.91, 35.84], [-5.87, 2.91, 34.72], [-5.87, 5.84, 34.72], [-5.87, 4.38, 33.59], [-5.87, 1.45, 33.59], [-4.4, 1.45, 32.47], [-1.46, 1.45, 32.47], [-4.4, 2.91, 31.35], [-1.47, 2.91, 31.35], [-0.02, 2.91, 30.22], [-0.02, 5.85, 30.22], [-0.05, 4.38, 29.11], [-0.05, 1.45, 29.11], [-4.4, 1.45, 28.11], [-1.46, 1.45, 27.87], [-4.4, 2.91, 27.08], [-1.46, 2.91, 26.65], [-5.67, 2.92, 25.7], [-5.67, 5.85, 25.7], [-4.4, 1.45, 25.21], [-1.47, 5.85, 45.24], [-2.3, 5.84, 43.58], [-3.57, 2.91, 43.58], [-2.93, 1.45, 42.59], [-2.93, 4.38, 42.59], [-1.46, 4.31, 41.45], [-4.4, 4.45, 41.45], [-1.47, 5.84, 40.36], [-4.4, 5.84, 40.28], [-2.92, 5.85, 39.2], [-2.95, 2.91, 39.2], [-2.93, 1.45, 38.08], [-2.93, 4.38, 38.08], [-1.46, 4.38, 36.96], [-4.4, 4.38, 36.96], [-1.47, 5.84, 35.84], [-4.4, 5.84, 35.84], [-2.93, 5.84, 34.72], [-2.93, 2.91, 34.72], [-2.93, 1.45, 33.59], [-2.93, 4.38, 33.59], [-1.46, 4.38, 32.47], [-4.4, 4.38, 32.47], [-1.47, 5.84, 31.35], [-4.4, 5.84, 31.35], [-2.91, 5.85, 30.22], [-2.91, 2.91, 30.22], [-2.88, 1.45, 29.11], [-2.88, 4.38, 29.11], [-1.46, 4.38, 27.87], [-4.4, 4.38, 28.11], [-1.46, 5.85, 26.65], [-4.4, 5.85, 27.08], [-3.13, 5.84, 25.7], [-3.13, 2.91, 25.7], [-4.4, 4.38, 25.21]], "relaxed_positions_A": [[-2.94, 5.84, 6.61], [-1.47, 1.44, 6.6], [-2.94, 2.91, 6.61], [-1.47, 4.37, 6.6], [-1.47, 1.44, 8.71], [-2.94, 2.91, 8.73], [-1.47, 4.37, 8.71], [-2.94, 5.84, 8.73], [-2.94, 2.91, 10.81], [-1.47, 4.37, 10.83], [-2.94, 5.84, 10.81], [-1.47, 1.44, 10.83], [-1.47, 4.37, 12.92], [-2.94, 5.84, 12.92], [-1.47, 1.44, 12.92], [-2.94, 2.91, 12.92], [-2.94, 5.84, 15.0], [-1.47, 1.45, 15.0], [-2.94, 2.91, 15.0], [-1.47, 4.38, 15.0], [-1.47, 1.45, 17.07], [-2.94, 2.92, 17.07], [-1.47, 4.38, 17.07], [-2.94, 5.85, 17.07], [-2.93, 2.92, 19.17], [-1.47, 4.38, 19.16], [-2.93, 5.85, 19.17], [-1.47, 1.45, 19.16], [-1.47, 4.39, 21.24], [-2.96, 5.85, 21.27], [-1.47, 1.46, 21.24], [-2.96, 2.92, 21.27], [-2.83, 5.85, 23.42], [-1.47, 1.45, 23.23], [-2.83, 2.92, 23.42], [-1.47, 4.38, 23.23], [-0.0, 5.84, 6.61], [-4.41, 1.44, 6.6], [-0.0, 2.91, 6.61], [-4.41, 4.37, 6.6], [-4.41, 1.44, 8.71], [-0.0, 2.91, 8.73], [-4.41, 4.37, 8.71], [-0.0, 5.84, 8.73], [-0.0, 2.91, 10.81], [-4.41, 4.37, 10.83], [-0.0, 5.84, 10.81], [-4.41, 1.44, 10.83], [-4.4, 4.37, 12.92], [-5.87, 5.84, 12.92], [-4.4, 1.44, 12.92], [-5.87, 2.91, 12.92], [-5.87, 5.84, 15.0], [-4.4, 1.45, 15.0], [-5.87, 2.91, 15.0], [-4.4, 4.38, 15.0], [-4.4, 1.45, 17.07], [-5.87, 2.92, 17.07], [-4.4, 4.38, 17.07], [-5.87, 5.85, 17.07], [-5.87, 2.92, 19.17], [-4.4, 4.38, 19.17], [-5.87, 5.85, 19.17], [-4.4, 1.45, 19.17], [-4.4, 4.39, 21.24], [-5.85, 5.85, 21.27], [-4.4, 1.46, 21.24], [-5.85, 2.92, 21.27], [-0.1, 5.85, 23.42], [-4.4, 1.45, 23.4], [-0.1, 2.92, 23.42], [-4.4, 4.38, 23.4], [-4.4, 2.92, 45.16], [-5.23, 2.91, 43.5], [-0.63, 5.85, 43.5], [-5.87, 4.38, 42.51], [-5.87, 1.45, 42.51], [-4.4, 1.38, 41.37], [-1.46, 1.52, 41.37], [-4.4, 2.92, 40.28], [-1.47, 2.91, 40.21], [-5.85, 2.92, 39.12], [-0.01, 5.85, 39.12], [-5.87, 4.38, 38.0], [-5.87, 1.45, 38.0], [-4.4, 1.45, 36.88], [-1.46, 1.45, 36.88], [-4.4, 2.92, 35.76], [-1.46, 2.92, 35.76], [-5.87, 2.92, 34.64], [-5.87, 5.85, 34.64], [-5.87, 4.38, 33.51], [-5.87, 1.45, 33.51], [-4.4, 1.45, 32.39], [-1.46, 1.45, 32.39], [-4.4, 2.92, 31.27], [-1.46, 2.92, 31.27], [-0.02, 2.92, 30.15], [-0.02, 5.85, 30.15], [-0.05, 4.38, 29.03], [-0.05, 1.45, 29.03], [-4.4, 1.45, 28.03], [-1.46, 1.45, 27.79], [-4.4, 2.92, 26.97], [-1.46, 2.92, 26.58], [-5.69, 2.92, 25.61], [-5.69, 5.85, 25.61], [-4.4, 1.45, 25.1], [-1.47, 5.85, 45.16], [-2.3, 5.85, 43.5], [-3.57, 2.91, 43.5], [-2.93, 1.45, 42.51], [-2.93, 4.38, 42.51], [-1.46, 4.31, 41.37], [-4.4, 4.45, 41.37], [-1.47, 5.85, 40.28], [-4.4, 5.85, 40.21], [-2.92, 5.85, 39.12], [-2.95, 2.92, 39.12], [-2.93, 1.45, 38.0], [-2.93, 4.38, 38.0], [-1.46, 4.38, 36.88], [-4.4, 4.38, 36.88], [-1.46, 5.85, 35.76], [-4.4, 5.85, 35.76], [-2.93, 5.85, 34.64], [-2.93, 2.92, 34.64], [-2.93, 1.45, 33.51], [-2.93, 4.38, 33.51], [-1.46, 4.38, 32.39], [-4.4, 4.38, 32.39], [-1.46, 5.85, 31.27], [-4.4, 5.85, 31.27], [-2.91, 5.85, 30.15], [-2.91, 2.92, 30.15], [-2.88, 1.45, 29.03], [-2.88, 4.38, 29.03], [-1.46, 4.38, 27.79], [-4.4, 4.38, 28.03], [-1.46, 5.85, 26.58], [-4.4, 5.85, 26.97], [-3.12, 5.85, 25.61], [-3.11, 2.92, 25.61], [-4.4, 4.38, 25.1]], "largest_force_eV_per_A": 0.04}, "notes_on_the_results": {"warnings": ["SiC's bare levels, and so the dipole, are those of its partly filled plane, and may be far from a real surface's. So may the line-up, where the crystals hardly bond.", "The joined cell has rearranged, moving an atom of Si in SiC by 1.6 Å, and another search could end elsewhere."]}, "run_times": ["structure search with the learned potential PET-MAD and D3 (144 atoms): 578 s on 16 vCPUs (AMD EPYC).", "r²SCAN+rVV10 potentials and edges of a bulk crystal in our DFT code, 2 runs (2 to 4 atoms): 6 to 7 s each on 16 vCPUs (AMD EPYC, Intel Xeon).", "HSE06 band edges of a bulk crystal in our DFT code, 2 runs (2 to 4 atoms): 8 to 9 s each on 16 vCPUs (AMD EPYC, Intel Xeon).", "r²SCAN+rVV10 relaxation of a slab in our DFT code, 3 runs (72 to 144 atoms): 112 to 1,595 s each on 16 vCPUs (AMD EPYC, Intel Xeon).", "r²SCAN+rVV10 single point of a slab in our DFT code, 3 runs (72 to 144 atoms): 28 to 629 s each on 16 vCPUs (AMD EPYC)."]}